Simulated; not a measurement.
{"series": "Pairs of Si on a site of Ga with a defect on a site of As in zinc-blende GaAs, at the charge +2", "what_changes": "the partner", "about": "These values are gathered from the members' own records, and the series may have further members that aren't given here. A pair of members is compared in the methods that have both. The methods disagree on it if two put it in opposite orders, each by more than any stated margin, and it's otherwise too close to tell if one is within that margin. Signs are counted likewise. A percentage is null where the mean size is within the margin. Agreement between methods doesn't show that they're right.", "quantities": [{"quantity": "the relaxation volume with the Fermi level tied to the conduction band's edge, in Å³", "methods_and_checks": ["Plane-wave PAW DFT, from supercells' stresses, with each method on its own lattice. Against measurements, and as a share of their mean size, HSE06 missed the volumes of 12 dopants in Si, Ge, GaAs and diamond by 20% on average, the pressure shifts of 16 levels in Si, Ge, GaAs and InP by 19%, and the traceless dipoles of 6 defects in Si and diamond by 26%, with every clear sign right. Most of those levels' shifts are largely the band's own. No other host was checked, and so no oxide or nitride."], "members": [{"member": "O on a site of As", "HSE06": 36.0, "DD-r²SCAN": 34.4, "r²SCAN": 33.8}, {"member": "a vacancy of As", "note": "In the search this pair lay above its separated parts at every Fermi level, so it isn't bound, and would last only while they can't move.", "HSE06": 42.4, "DD-r²SCAN": 40.5, "r²SCAN": 39.4}], "agreement": {"margin": 0.7, "all methods": {"on_each_member's_sign": {"agree": 2, "disagree": 0}, "on_each_pair's_order": {"agree": 1, "disagree": 0}}, "DD-r²SCAN against HSE06": {"on_each_member's_sign": {"agree": 2, "disagree": 0}, "on_each_pair's_order": {"agree": 1, "disagree": 0}, "mean_difference": -1.75, "mean_absolute_difference_as_percent_of_the_mean_size": 4.5, "mean_absolute_difference_in_changes_between_members_as_percent_of_their_mean_size": 4.7}, "r²SCAN against HSE06": {"on_each_member's_sign": {"agree": 2, "disagree": 0}, "on_each_pair's_order": {"agree": 1, "disagree": 0}, "mean_difference": -2.6, "mean_absolute_difference_as_percent_of_the_mean_size": 6.6, "mean_absolute_difference_in_changes_between_members_as_percent_of_their_mean_size": 12.5}}}]}